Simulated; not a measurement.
{"material": "P2/c NiWO₄(120) on Pbcm PbO(100)", "family": "junctions of semiconductors and insulators", "design": {"substrate": "PbO", "film": "NiWO4", "fit": 1}, "method": "One abrupt interface between two stoichiometric slabs in vacuum, at 0 K, with the film strained to the substrate. Indices are on the axes of each space group's standard setting. Each crystal was relaxed beforehand in r²SCAN+rVV10 in VASP. The learned potential PET-MAD ranked its faces and endings, and with D3 chose the arrangement, and but for magnetic metals and some other magnets set the film's thinning and inner displacements and each slab's far face, which DFT holds as they are. r²SCAN+rVV10 in our DFT code (PAW, 480 eV, dipole correction) relaxed up to 6 Å on each side of the interface, and the same atoms of each slab alone, for up to three pairs of endings. The values are those of the pair with the highest work of separation less the cost of its two cuts, which is the potential's less what the bare slabs gain in DFT. Band edges are those of the unstrained bulk crystals in HSE06, plus any spin–orbit shift from r²SCAN in VASP, lined up by the atoms' potentials in each slab's middle, and followed to the interface along any field there.", "check_against_measurements": {"summary": "The valence offsets were compared with published measurements on 103 pairs, whatever face was measured, and the conduction offsets on 40, many of them derived from measured gaps. They were 0.91 and 0.93 eV off (root mean square). Half of the valence offsets were within 0.38 eV, but 19 missed by over 1 eV, and the worst by 3.9 eV. Sorted afterwards, those with a face that is said to be made neutral by a partly filled plane, or with a warning of a field, did no better than predicting no change, and those with a gap of over 6 eV were about 1.2 eV off. The work and the dipole are unchecked. About a fifth of the library was added after this comparison: most of its magnets, ordered alloys and semimetals, every crystal of over 24 atoms, and those with Pr, Nd or a noble gas.", "properties": {"valence offset": {"bar": "missed, with a mean error in a change of 0.92 eV, against a bar of 0.35 and 1.76 for predicting no change", "least_change_taken_as_resolved": "0.95 eV"}, "conduction offset": {"bar": "missed, with a mean error in a change of 0.70 eV, against a bar of 0.35 and 1.42 for predicting no change", "least_change_taken_as_resolved": "0.95 eV"}}}, "warnings": ["HSE06 can miss a magnet's gap by over 1 eV. It makes those of iron(III)'s and chromium(III)'s oxides too wide, and those of manganese(II)'s compounds too narrow.", "Nothing tests how far the two crystals would react in time, or whether this interface could be grown. Other faces, endings or oxygen contents can give very different values."], "caution": "Some of these results are doubtful; see the notes after them.", "substrate": {"formula": "PbO", "space_group": "Pbcm", "lattice_lengths_A": [5.915, 5.502, 4.724], "face": "(100)", "cells_in_the_ending": 1, "outer_planes_before_relaxing": "Pb₂, O₂ at 0.6 Å, O₂ at 2.2 Å, Pb₂ at 2.7 Å", "on_the_relaxed_bare_face": "each element's outermost atom lies at a depth of 0.0 Å for Pb and 0.6 Å for O", "hse06_gap_eV": 2.9, "r2scan_rvv10_gap_without_spin_orbit_coupling_eV": 2.45, "spin_orbit_coupling_included": true, "bare_ionisation_energy_eV": 5.44, "bare_electron_affinity_eV": 2.55}, "film": {"formula": "NiWO4", "space_group": "P2/c", "lattice_lengths_A": [4.557, 5.634, 4.89], "face": "(120)", "cells_in_the_ending": 1, "outer_planes_before_relaxing": "Ni, O₂ at 0.4 Å, WO at 1.4 Å, O₃ at 1.7 Å (the cut goes through a plane of O₄, and leaves it partly filled, with O₂)", "on_the_relaxed_bare_face": "each element's outermost atom lies at a depth of 0.0 Å for O, 0.6 Å for Ni and 1.3 Å for W", "note": "The lattice lengths are the unstrained crystal's, and the bare levels the strained film's.", "hse06_gap_eV": 3.89, "r2scan_rvv10_gap_without_spin_orbit_coupling_eV": 2.11, "spin_orbit_coupling_included": false, "bare_ionisation_energy_eV": 8.17, "bare_electron_affinity_eV": 4.28}, "fit": "1 cell of NiWO₄(120) on 2 of PbO(100), with [001] along [001], in 52.0 Å² and 160 atoms; the film is strained by +2.7% and −3.4% in the plane and +0.6% along its normal", "values": {"valence_offset_eV": -1.86, "conduction_offset_eV": -0.87, "work_of_separation_J_per_m2": 0.37, "shortest_distance_across_A": 3.01, "interface_dipole_eV": 0.87, "alignment": "staggered (type II), with the lower conduction edge in NiWO₄ and the higher valence edge in PbO"}, "standard_errors": {}, "definitions": {"valence_offset_eV": "The film's valence edge less the substrate's.", "conduction_offset_eV": "The film's conduction edge less the substrate's.", "work_of_separation_J_per_m2": "The energy to part the interface into two relaxed slabs, with the film still strained.", "shortest_distance_across_A": "The shortest distance between an atom of the substrate and one of the film.", "interface_dipole_eV": "How far joining raises the film's levels against the substrate's, from where a common vacuum level puts them."}, "search": ["the learned potential PET-MAD, with D3's dispersion, relaxed 32 placings, and has a work of separation of 0.37 J/m² for this one", "PbO ends, before relaxing and in one cell of its face, in Pb₂, O₂ at 0.6 Å, O₂ at 2.2 Å, Pb₂ at 2.7 Å", "NiWO₄ ends, before relaxing and in one cell of its face, in Ni, O₂ at 0.4 Å, WO at 1.4 Å, O₃ at 1.7 Å (the cut goes through a plane of O₄, and leaves it partly filled, with O₂)", "the potential has no spin, and was given Mg in place of Ni"], "other_endings": [], "bonding": "shortest distance across 3.01 Å (Ni–Pb, the film's atom first); contacts within 1.17 times their covalent radii and 0.7 Å of both atoms' shortest: Ni–Pb 1.9 per nm² at 3.01 Å", "magnetism": ["bulk NiWO₄ is antiferromagnetic, with 1.6 µB on Ni, which came lowest from 7 collinear starts in VASP's r²SCAN before it was relaxed, by 11 meV for each magnetic atom; longer and non-collinear orders weren't tried, and the real crystal's may differ", "in our DFT code's spheres, which differ from VASP's, its magnetic atoms nearest the interface have 1.5 µB on Ni, against 1.6 µB on Ni at the bare face; inside the slab they have 1.6 µB on Ni", "NiWO₄'s cells are counted as magnetic ones, and its slab's moments needn't cancel", "NiWO₄'s edges leave out spin–orbit coupling", "with spins started as in the bulk, the joined cell has 0.0 µB, and its parts 0.0"], "moments_of_the_structures_atoms_bohr_magnetons": [-0.0, 0.0, -0.0, 0.0, 0.0, 0.0, -0.0, -0.0, 0.0, 0.0, 0.0, 0.0, 0.0, 0.0, 0.0, -0.0, 0.0, 0.0, 0.0, 0.0, 0.0, 0.0, 0.0, -0.0, 0.0, 0.0, 0.0, 0.0, 0.04, 0.02, 0.0, 0.02, -0.0, 0.0, 0.0, 0.0, 0.0, -0.0, 0.0, -0.0, 0.0, 0.0, 0.0, 0.0, 0.0, 0.0, 0.0, 0.0, 0.0, 0.0, -0.0, 0.0, 0.0, 0.0, 0.0, 0.0, 0.0, 0.0, 0.04, -0.0, 0.0, 0.01, 0.0, -0.0, -1.59, -0.04, -0.05, -0.01, -0.03, 0.03, 0.02, -0.04, 0.0, 1.65, 0.02, -0.1, 0.02, -0.07, -1.63, -0.0, 0.02, -0.04, -0.07, 0.03, -0.0, -1.63, -0.05, 0.03, -0.03, 0.05, 1.64, -0.0, -0.02, 0.05, 0.05, -0.02, -0.0, 1.63, 0.06, -0.02, 0.02, -0.06, -1.62, 0.0, 0.02, -0.05, -0.05, 0.02, -0.0, -1.62, -0.06, 0.02, -0.03, 0.06, 1.62, -0.0, -0.02, 0.05, 0.05, -0.02, -0.0, 1.62, 0.06, -0.02, 0.02, -0.06, -1.63, 0.0, 0.02, -0.05, -0.05, 0.02, 0.0, -1.63, -0.05, 0.02, -0.02, 0.05, 1.62, 0.0, -0.04, 0.07, 0.05, -0.02, 0.0, 1.61, 0.07, -0.02, 0.08, -0.02, -1.62, -0.0, 0.04, -0.02, -0.03, 0.03, 0.01, 0.03, 0.03, 1.54], "structure": {"cell_A": [[4.724, 0.0, 0.0], [0.0, 11.004, 0.0], [0.0, 0.0, 57.6]], "symbols": "Pb Pb O O O O Pb Pb Pb Pb O O O O Pb Pb Pb Pb O O O O Pb Pb Pb Pb O O O O Pb Pb Pb Pb O O O O Pb Pb Pb Pb O O O O Pb Pb Pb Pb O O O O Pb Pb Pb Pb O O O O Pb Pb Ni O O W O O O O W Ni O O O O Ni W O O O O W Ni O O O O Ni W O O O O W Ni O O O O Ni W O O O O W Ni O O O O Ni W O O O O W Ni O O O O Ni W O O O O W Ni O O O O Ni W O O O O W Ni O O O O Ni W O O O O W O O Ni", "substrate_atoms": 64, "positions_from_the_learned_potential_A": [[3.55, 2.79, 7.3], [1.19, 5.42, 7.3], [3.56, 4.98, 7.86], [1.19, 3.23, 7.86], [1.19, 0.49, 9.45], [3.56, 2.22, 9.46], [1.2, 2.67, 10.02], [3.56, 0.04, 10.02], [3.54, 2.81, 13.23], [1.18, 5.44, 13.23], [3.54, 5.0, 13.8], [1.18, 3.25, 13.8], [1.18, 0.5, 15.39], [3.54, 2.25, 15.39], [1.18, 2.69, 15.96], [3.54, 0.06, 15.96], [3.54, 2.81, 19.15], [1.18, 5.44, 19.15], [3.54, 5.0, 19.72], [1.18, 3.25, 19.72], [1.18, 0.5, 21.31], [3.54, 2.25, 21.31], [1.18, 2.69, 21.88], [3.54, 0.06, 21.88], [3.5, 2.87, 25.12], [1.15, 5.51, 25.11], [3.55, 5.05, 25.66], [1.18, 3.33, 25.68], [1.18, 0.57, 27.24], [3.54, 2.29, 27.27], [1.13, 2.76, 27.86], [3.47, 0.13, 27.79], [3.55, 8.29, 7.3], [1.19, 10.92, 7.3], [3.56, 10.48, 7.86], [1.19, 8.73, 7.86], [1.19, 5.99, 9.45], [3.56, 7.73, 9.46], [1.2, 8.17, 10.02], [3.56, 5.54, 10.02], [3.54, 8.31, 13.23], [1.18, 10.95, 13.23], [3.54, 10.5, 13.8], [1.18, 8.76, 13.8], [1.18, 6.01, 15.39], [3.54, 7.75, 15.39], [1.18, 8.2, 15.96], [3.54, 5.56, 15.96], [3.54, 8.31, 19.15], [1.18, 10.95, 19.15], [3.54, 10.5, 19.72], [1.18, 8.76, 19.72], [1.18, 6.01, 21.31], [3.54, 7.75, 21.31], [1.18, 8.2, 21.88], [3.54, 5.56, 21.88], [3.51, 8.39, 25.07], [1.14, 0.04, 25.09], [3.55, 10.59, 25.66], [1.19, 8.86, 25.61], [1.21, 6.1, 27.25], [3.58, 7.83, 27.2], [1.15, 8.29, 27.8], [3.52, 5.65, 27.82], [0.56, 4.28, 49.73], [4.21, 2.73, 50.18], [0.65, 6.13, 50.3], [1.36, 7.22, 49.06], [2.97, 6.54, 48.89], [1.45, 8.96, 49.35], [2.63, 0.67, 49.08], [2.03, 3.42, 48.74], [3.46, 2.15, 48.67], [1.2, 10.64, 48.12], [4.23, 9.69, 47.63], [4.47, 4.08, 47.83], [0.27, 1.57, 47.76], [0.54, 6.89, 47.5], [3.58, 5.82, 47.14], [1.17, 3.33, 46.79], [2.68, 2.23, 46.67], [1.92, 4.89, 46.4], [2.83, 7.63, 46.35], [2.0, 10.34, 46.25], [3.53, 9.27, 46.08], [1.17, 6.85, 45.53], [4.28, 5.65, 45.2], [4.38, 10.99, 45.2], [0.32, 8.62, 45.12], [0.41, 2.88, 45.23], [3.51, 1.74, 44.82], [1.14, 10.32, 44.24], [2.68, 9.25, 44.07], [1.93, 0.88, 43.93], [2.74, 3.68, 43.94], [1.98, 6.31, 43.8], [3.52, 5.24, 43.63], [1.13, 2.83, 43.16], [4.28, 1.63, 42.82], [4.35, 6.96, 42.78], [0.32, 4.62, 42.68], [0.39, 9.95, 42.65], [3.53, 8.75, 42.31], [1.14, 6.34, 41.83], [2.68, 5.27, 41.66], [1.92, 7.9, 41.52], [2.74, 10.7, 41.53], [1.98, 2.33, 41.39], [3.51, 1.26, 41.22], [1.13, 9.85, 40.75], [4.27, 8.65, 40.41], [4.34, 2.98, 40.37], [0.31, 0.64, 40.27], [0.38, 5.97, 40.24], [3.52, 4.77, 39.9], [1.13, 2.36, 39.42], [2.67, 1.29, 39.25], [1.91, 3.92, 39.11], [2.73, 6.72, 39.12], [1.97, 9.36, 38.98], [3.51, 8.28, 38.81], [1.12, 5.87, 38.34], [4.27, 4.67, 38.0], [4.34, 10.0, 37.96], [0.3, 7.66, 37.86], [0.37, 1.99, 37.83], [3.52, 0.79, 37.49], [1.13, 9.39, 37.01], [2.67, 8.31, 36.84], [1.91, 10.95, 36.7], [2.73, 2.74, 36.71], [1.97, 5.37, 36.57], [3.49, 4.32, 36.43], [1.14, 1.89, 35.85], [4.25, 0.74, 35.39], [4.32, 5.99, 35.52], [0.26, 3.64, 35.43], [0.36, 8.98, 35.44], [3.47, 7.75, 35.15], [1.1, 5.33, 34.54], [2.63, 4.27, 34.38], [1.81, 6.97, 34.28], [2.72, 9.73, 34.23], [1.97, 1.39, 33.95], [3.47, 0.28, 33.85], [1.05, 8.8, 33.54], [4.09, 7.72, 33.15], [4.38, 2.05, 32.86], [0.17, 10.53, 32.8], [0.4, 4.94, 32.98], [3.45, 3.95, 32.55], [1.2, 1.46, 31.98], [2.63, 0.19, 31.89], [2.02, 2.94, 31.54], [3.14, 5.65, 31.31], [1.64, 8.1, 31.76], [3.24, 7.39, 31.62], [3.98, 8.43, 30.36], [0.46, 0.89, 30.45], [4.09, 10.33, 30.88]], "relaxed_positions_A": [[3.55, 2.79, 7.3], [1.19, 5.42, 7.3], [3.56, 4.98, 7.86], [1.19, 3.23, 7.86], [1.19, 0.49, 9.45], [3.56, 2.22, 9.46], [1.2, 2.67, 10.02], [3.56, 0.04, 10.02], [3.54, 2.81, 13.23], [1.18, 5.44, 13.23], [3.54, 5.0, 13.8], [1.18, 3.25, 13.8], [1.18, 0.5, 15.39], [3.54, 2.25, 15.39], [1.18, 2.69, 15.96], [3.54, 0.06, 15.96], [3.54, 2.81, 19.15], [1.18, 5.44, 19.15], [3.54, 5.0, 19.72], [1.18, 3.25, 19.72], [1.18, 0.5, 21.31], [3.54, 2.25, 21.31], [1.18, 2.69, 21.88], [3.54, 0.06, 21.88], [3.52, 2.86, 25.17], [1.17, 5.48, 25.14], [3.55, 5.03, 25.71], [1.18, 3.3, 25.74], [1.19, 0.54, 27.34], [3.55, 2.26, 27.34], [1.14, 2.75, 27.92], [3.48, 0.12, 27.89], [3.55, 8.29, 7.3], [1.19, 10.92, 7.3], [3.56, 10.48, 7.86], [1.19, 8.73, 7.86], [1.19, 5.99, 9.45], [3.56, 7.73, 9.46], [1.2, 8.17, 10.02], [3.56, 5.54, 10.02], [3.54, 8.31, 13.23], [1.18, 10.95, 13.23], [3.54, 10.5, 13.8], [1.18, 8.76, 13.8], [1.18, 6.01, 15.39], [3.54, 7.75, 15.39], [1.18, 8.2, 15.96], [3.54, 5.56, 15.96], [3.54, 8.31, 19.15], [1.18, 10.95, 19.15], [3.54, 10.5, 19.72], [1.18, 8.76, 19.72], [1.18, 6.01, 21.31], [3.54, 7.75, 21.31], [1.18, 8.2, 21.88], [3.54, 5.56, 21.88], [3.53, 8.39, 25.11], [1.15, 0.02, 25.16], [3.55, 10.58, 25.77], [1.19, 8.84, 25.66], [1.21, 6.08, 27.27], [3.58, 7.83, 27.23], [1.16, 8.27, 27.84], [3.53, 5.65, 27.86], [0.57, 4.25, 49.63], [4.21, 2.7, 50.09], [0.65, 6.1, 50.2], [1.36, 7.18, 48.96], [2.97, 6.51, 48.79], [1.45, 8.93, 49.25], [2.63, 0.64, 48.98], [2.03, 3.39, 48.64], [3.46, 2.12, 48.58], [1.2, 10.61, 48.03], [4.23, 9.66, 47.53], [4.48, 4.05, 47.73], [0.27, 1.54, 47.67], [0.54, 6.86, 47.4], [3.59, 5.79, 47.04], [1.18, 3.3, 46.69], [2.68, 2.19, 46.58], [1.92, 4.86, 46.31], [2.83, 7.6, 46.26], [2.0, 10.31, 46.16], [3.53, 9.24, 45.99], [1.17, 6.82, 45.43], [4.28, 5.61, 45.11], [4.38, 10.96, 45.11], [0.33, 8.59, 45.02], [0.41, 2.85, 45.13], [3.51, 1.71, 44.72], [1.15, 10.29, 44.15], [2.68, 9.22, 43.98], [1.93, 0.85, 43.84], [2.75, 3.65, 43.84], [1.98, 6.28, 43.71], [3.52, 5.21, 43.53], [1.13, 2.8, 43.06], [4.28, 1.6, 42.72], [4.35, 6.93, 42.69], [0.32, 4.59, 42.59], [0.39, 9.92, 42.55], [3.53, 8.72, 42.21], [1.14, 6.31, 41.74], [2.68, 5.24, 41.57], [1.92, 7.87, 41.43], [2.74, 10.67, 41.43], [1.98, 2.3, 41.3], [3.52, 1.23, 41.12], [1.13, 9.82, 40.65], [4.27, 8.62, 40.31], [4.34, 2.95, 40.28], [0.31, 0.61, 40.18], [0.38, 5.94, 40.14], [3.53, 4.74, 39.8], [1.14, 2.33, 39.33], [2.67, 1.26, 39.16], [1.92, 3.89, 39.02], [2.73, 6.69, 39.02], [1.97, 9.32, 38.89], [3.51, 8.25, 38.71], [1.12, 5.84, 38.24], [4.27, 4.64, 37.9], [4.34, 9.97, 37.86], [0.31, 7.63, 37.77], [0.38, 1.96, 37.73], [3.52, 0.76, 37.39], [1.13, 9.35, 36.92], [2.67, 8.28, 36.75], [1.91, 10.92, 36.61], [2.73, 2.71, 36.61], [1.97, 5.34, 36.48], [3.51, 4.29, 36.31], [1.14, 1.82, 35.82], [4.26, 0.71, 35.37], [4.32, 6.0, 35.46], [0.29, 3.61, 35.37], [0.34, 8.95, 35.36], [3.46, 7.8, 35.0], [1.11, 5.34, 34.48], [2.65, 4.28, 34.3], [1.83, 6.98, 34.2], [2.71, 9.69, 34.19], [1.95, 1.36, 33.97], [3.47, 0.26, 33.81], [1.04, 8.8, 33.5], [4.14, 7.73, 33.13], [4.37, 2.06, 32.91], [0.18, 10.53, 32.76], [0.35, 4.93, 32.96], [3.47, 3.98, 32.46], [1.18, 1.48, 32.0], [2.65, 0.23, 31.88], [2.01, 2.98, 31.61], [3.08, 5.68, 31.33], [1.64, 8.18, 31.75], [3.23, 7.43, 31.61], [3.96, 8.44, 30.33], [0.41, 0.97, 30.47], [4.07, 10.37, 30.74]], "largest_force_eV_per_A": 0.056}, "notes_on_the_results": {"warnings": ["NiWO₄'s bare levels, and so the dipole, are those of its partly filled plane, and may be far from a real surface's. So may the line-up, where the crystals hardly bond."]}, "run_times": ["structure search with the learned potential PET-MAD and D3 (160 atoms): 469 s on 16 vCPUs (AMD EPYC).", "r²SCAN+rVV10 potentials and edges of a bulk crystal in our DFT code, 2 runs (8 to 24 atoms): 3 to 18 s each on 16 vCPUs (AMD EPYC).", "HSE06 band edges of a bulk crystal in our DFT code (8 atoms): 5 s on 16 vCPUs (AMD EPYC).", "HSE06 band edges of a bulk crystal in our DFT code (24 atoms): 15 s on 60 vCPUs (AMD EPYC).", "r²SCAN+rVV10 relaxation of a slab in our DFT code, 3 runs (64 to 160 atoms): 97 to 3,421 s each on 16 vCPUs (Intel Xeon).", "r²SCAN+rVV10 single point of a slab in our DFT code (160 atoms): 384 s on 60 vCPUs (Intel Xeon).", "r²SCAN+rVV10 single point of a slab in our DFT code, 2 runs (64 to 96 atoms): 43 to 247 s each on 16 vCPUs (Intel Xeon)."]}